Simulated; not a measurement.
{"material": "R-3m SrCN₂(01-12) on P6₃/mmc MoS₂(0001)", "family": "junctions of semiconductors and insulators", "design": {"substrate": "MoS2", "film": "SrCN2", "fit": 1}, "method": "One abrupt interface between two stoichiometric slabs in vacuum, at 0 K, with the film strained to the substrate. Indices are on the axes of each space group's standard setting. Each crystal was relaxed beforehand in r²SCAN+rVV10 in VASP. The learned potential PET-MAD ranked its faces and endings, and with D3 chose the arrangement, and but for magnetic metals and some other magnets set the film's thinning and inner displacements and each slab's far face, which DFT holds as they are. r²SCAN+rVV10 in our DFT code (PAW, 480 eV, dipole correction) relaxed up to 6 Å on each side of the interface, and the same atoms of each slab alone, for up to three pairs of endings. The values are those of the pair with the highest work of separation less the cost of its two cuts, which is the potential's less what the bare slabs gain in DFT. Band edges are those of the unstrained bulk crystals in HSE06, plus any spin–orbit shift from r²SCAN in VASP, lined up by the atoms' potentials in each slab's middle, and followed to the interface along any field there.", "check_against_measurements": {"summary": "The valence offsets were compared with published measurements on 103 pairs, whatever face was measured, and the conduction offsets on 40, many of them derived from measured gaps. They were 0.91 and 0.93 eV off (root mean square). Half of the valence offsets were within 0.38 eV, but 19 missed by over 1 eV, and the worst by 3.9 eV. Sorted afterwards, those with a face that is said to be made neutral by a partly filled plane, or with a warning of a field, did no better than predicting no change, and those with a gap of over 6 eV were about 1.2 eV off. The work and the dipole are unchecked. About a fifth of the library was added after this comparison: most of its magnets, ordered alloys and semimetals, every crystal of over 24 atoms, and those with Pr, Nd or a noble gas.", "properties": {"valence offset": {"bar": "missed, with a mean error in a change of 0.92 eV, against a bar of 0.35 and 1.76 for predicting no change", "least_change_taken_as_resolved": "0.95 eV"}, "conduction offset": {"bar": "missed, with a mean error in a change of 0.70 eV, against a bar of 0.35 and 1.42 for predicting no change", "least_change_taken_as_resolved": "0.95 eV"}}}, "known_limit": "Our DFT code often warns that a k-mesh, which is shifted off Γ, lacks the crystal's symmetry. For 107 bulk crystals with that warning, the HSE06 gaps were within 0.1 eV of VASP's. Its effect on the slabs is untested.", "warnings": ["Nothing tests how far the two crystals would react in time, or whether this interface could be grown. Other faces, endings or oxygen contents can give very different values."], "substrate": {"formula": "MoS2", "space_group": "P6_3/mmc", "lattice_lengths_A": [3.175, 3.175, 12.402], "face": "(0001)", "cells_in_the_ending": 1, "outer_planes_before_relaxing": "S, Mo at 1.6 Å", "on_the_relaxed_bare_face": "each element's outermost atom lies at a depth of 0.0 Å for S and 1.6 Å for Mo", "hse06_gap_eV": 1.45, "r2scan_rvv10_gap_without_spin_orbit_coupling_eV": 1.01, "spin_orbit_coupling_included": true, "bare_ionisation_energy_eV": 5.73, "bare_electron_affinity_eV": 4.29}, "film": {"formula": "SrCN2", "space_group": "R-3m", "lattice_lengths_A": [3.952, 3.952, 15.122], "face": "(01-12)", "cells_in_the_ending": 1, "outer_planes_before_relaxing": "N, SrC at 0.5 Å, N at 1.0 Å", "on_the_relaxed_bare_face": "each element's outermost atom lies at a depth of 0.0 Å for N, 0.4 Å for C and 0.4 Å for Sr", "note": "The lattice lengths are the unstrained crystal's, and the bare levels the strained film's.", "hse06_gap_eV": 4.41, "r2scan_rvv10_gap_without_spin_orbit_coupling_eV": 3.46, "spin_orbit_coupling_included": true, "bare_ionisation_energy_eV": 5.09, "bare_electron_affinity_eV": 0.69}, "fit": "4 cells of SrCN₂(01-12) on 10 of MoS₂(0001), with [01-1-1] along [1-100], in 87.3 Å² and 216 atoms; the film is strained by +0.4% and −0.6% in the plane and +0.2% along its normal", "values": {"valence_offset_eV": 0.17, "conduction_offset_eV": 3.13, "work_of_separation_J_per_m2": 0.37, "shortest_distance_across_A": 3.14, "interface_dipole_eV": -0.47, "alignment": "staggered (type II), with the lower conduction edge in MoS₂ and the higher valence edge in SrCN₂"}, "standard_errors": {}, "definitions": {"valence_offset_eV": "The film's valence edge less the substrate's.", "conduction_offset_eV": "The film's conduction edge less the substrate's.", "work_of_separation_J_per_m2": "The energy to part the interface into two relaxed slabs, with the film still strained.", "shortest_distance_across_A": "The shortest distance between an atom of the substrate and one of the film.", "interface_dipole_eV": "How far joining raises the film's levels against the substrate's, from where a common vacuum level puts them."}, "search": ["the learned potential PET-MAD, with D3's dispersion, relaxed 32 placings, and has a work of separation of 0.45 J/m² for this one", "MoS₂ ends, before relaxing and in one cell of its face, in S, Mo at 1.6 Å", "SrCN₂ ends, before relaxing and in one cell of its face, in N, SrC at 0.5 Å, N at 1.0 Å"], "other_endings": [], "bonding": "shortest distance across 3.14 Å (N–S, the film's atom first); contacts within 1.17 times their covalent radii and 0.7 Å of both atoms' shortest: Sr–S 4.6 per nm² at 3.23–3.33 Å", "structure": {"cell_A": [[0.0, 5.499, 0.0], [-15.874, 0.0, 0.0], [0.0, 0.0, 53.76]], "symbols": "S Mo S S Mo S S Mo S S Mo S S Mo S S Mo S S Mo S S Mo S S Mo S S Mo S S Mo S S Mo S S Mo S S Mo S S Mo S S Mo S S Mo S S Mo S S Mo S S Mo S S Mo S S Mo S S Mo S S Mo S S Mo S S Mo S S Mo S S Mo S S Mo S S Mo S S Mo S S Mo S S Mo S S Mo S S Mo S S Mo S S Mo S S Mo S S Mo S S Mo S N Sr C N N Sr C N N Sr C N N Sr C N N Sr C N N Sr C N N Sr C N N Sr C N N Sr C N N Sr C N N Sr C N N Sr C N N Sr C N N Sr C N N Sr C N N Sr C N N Sr C N N Sr C N N Sr C N N Sr C N N Sr C N N Sr C N N Sr C N N Sr C N", "substrate_atoms": 120, "positions_from_the_learned_potential_A": [[-11.11, 0.92, 6.56], [-12.7, 1.83, 8.12], [-11.11, 0.92, 9.67], [-12.7, 1.83, 12.72], [-11.11, 0.92, 14.28], [-12.7, 1.83, 15.83], [-11.11, 0.92, 18.92], [-12.7, 1.83, 20.48], [-11.11, 0.92, 22.04], [-12.68, 1.83, 25.08], [-11.1, 0.92, 26.65], [-12.7, 1.85, 28.18], [-12.7, 3.67, 6.56], [-14.29, 4.58, 8.12], [-12.7, 3.67, 9.67], [-14.29, 4.58, 12.72], [-12.7, 3.67, 14.28], [-14.29, 4.58, 15.83], [-12.7, 3.67, 18.92], [-14.29, 4.58, 20.48], [-12.7, 3.67, 22.04], [-14.27, 4.59, 25.05], [-12.7, 3.68, 26.63], [-14.3, 4.57, 28.17], [-7.94, 0.92, 6.56], [-9.53, 1.83, 8.12], [-7.94, 0.92, 9.67], [-9.52, 1.83, 12.72], [-7.94, 0.92, 14.28], [-9.52, 1.83, 15.83], [-7.94, 0.92, 18.92], [-9.52, 1.83, 20.48], [-7.94, 0.92, 22.04], [-9.52, 1.85, 25.1], [-7.94, 0.92, 26.65], [-9.52, 1.86, 28.2], [-9.53, 3.67, 6.56], [-11.11, 4.58, 8.12], [-9.53, 3.67, 9.67], [-11.11, 4.58, 12.72], [-9.52, 3.67, 14.28], [-11.11, 4.58, 15.83], [-9.52, 3.67, 18.92], [-11.11, 4.58, 20.48], [-9.52, 3.67, 22.04], [-11.1, 4.6, 25.09], [-9.52, 3.69, 26.66], [-11.12, 4.59, 28.21], [-4.76, 0.92, 6.56], [-6.35, 1.83, 8.12], [-4.76, 0.92, 9.67], [-6.35, 1.83, 12.72], [-4.76, 0.92, 14.28], [-6.35, 1.83, 15.83], [-4.76, 0.92, 18.92], [-6.35, 1.83, 20.48], [-4.76, 0.92, 22.04], [-6.36, 1.83, 25.08], [-4.76, 0.91, 26.62], [-6.33, 1.85, 28.18], [-6.35, 3.67, 6.56], [-7.94, 4.58, 8.12], [-6.35, 3.67, 9.67], [-7.94, 4.58, 12.72], [-6.35, 3.67, 14.28], [-7.94, 4.58, 15.83], [-6.35, 3.67, 18.92], [-7.94, 4.58, 20.48], [-6.35, 3.67, 22.04], [-7.94, 4.6, 25.09], [-6.34, 3.68, 26.62], [-7.91, 4.59, 28.21], [-1.59, 0.92, 6.56], [-3.18, 1.83, 8.12], [-1.59, 0.92, 9.67], [-3.17, 1.83, 12.72], [-1.59, 0.92, 14.28], [-3.17, 1.83, 15.83], [-1.59, 0.92, 18.92], [-3.17, 1.83, 20.48], [-1.59, 0.92, 22.04], [-3.18, 1.82, 25.06], [-1.58, 0.9, 26.61], [-3.16, 1.84, 28.15], [-3.18, 3.67, 6.56], [-4.76, 4.58, 8.12], [-3.18, 3.67, 9.67], [-4.76, 4.58, 12.72], [-3.17, 3.67, 14.28], [-4.76, 4.58, 15.83], [-3.17, 3.67, 18.92], [-4.76, 4.58, 20.48], [-3.17, 3.67, 22.04], [-4.77, 4.59, 25.05], [-3.17, 3.67, 26.59], [-4.74, 4.57, 28.17], [-14.29, 0.92, 6.56], [-0.0, 1.83, 8.12], [-14.29, 0.92, 9.67], [-0.0, 1.83, 12.72], [-14.29, 0.92, 14.28], [-0.0, 1.83, 15.83], [-14.29, 0.92, 18.92], [-0.0, 1.83, 20.48], [-14.29, 0.92, 22.04], [-15.86, 1.82, 25.06], [-14.28, 0.91, 26.63], [-0.0, 1.84, 28.15], [-0.0, 3.67, 6.56], [-1.59, 4.58, 8.12], [-0.0, 3.67, 9.67], [-1.59, 4.58, 12.72], [-0.0, 3.67, 14.28], [-1.59, 4.58, 15.83], [-0.0, 3.67, 18.92], [-1.59, 4.58, 20.48], [-0.0, 3.67, 22.04], [-1.58, 4.58, 25.03], [-15.87, 3.67, 26.59], [-1.58, 4.57, 28.15], [-11.49, 5.05, 47.2], [-9.5, 3.52, 46.78], [-7.52, 0.71, 46.83], [-7.52, 1.89, 46.43], [-9.51, 3.64, 44.22], [-7.52, 2.01, 43.77], [-9.51, 4.76, 43.73], [-9.51, 0.39, 43.24], [-11.49, 2.24, 41.14], [-9.5, 0.6, 40.62], [-7.52, 3.35, 40.62], [-7.52, 4.47, 40.11], [-9.5, 0.83, 38.01], [-7.52, 4.7, 37.5], [-9.5, 1.95, 37.5], [-9.5, 3.07, 36.98], [-11.49, 4.94, 34.9], [-9.5, 3.31, 34.33], [-7.53, 0.56, 34.37], [-7.54, 1.67, 33.86], [-9.5, 3.44, 31.72], [-7.53, 1.82, 31.23], [-9.51, 4.6, 31.27], [-9.51, 0.23, 30.84], [-15.46, 5.05, 47.2], [-13.47, 3.52, 46.78], [-11.49, 0.71, 46.83], [-11.49, 1.89, 46.43], [-13.47, 3.64, 44.22], [-11.49, 2.01, 43.77], [-13.47, 4.76, 43.73], [-13.47, 0.39, 43.24], [-15.46, 2.24, 41.14], [-13.47, 0.6, 40.62], [-11.49, 3.35, 40.62], [-11.49, 4.47, 40.11], [-13.47, 0.83, 38.01], [-11.49, 4.7, 37.5], [-13.47, 1.95, 37.5], [-13.47, 3.07, 36.98], [-15.45, 4.93, 34.9], [-13.46, 3.3, 34.34], [-11.48, 0.56, 34.37], [-11.47, 1.67, 33.85], [-13.46, 3.41, 31.73], [-11.48, 1.82, 31.23], [-13.46, 4.59, 31.37], [-13.46, 0.26, 31.03], [-3.55, 5.05, 47.2], [-1.56, 3.52, 46.78], [-15.45, 0.71, 46.83], [-15.45, 1.89, 46.43], [-1.57, 3.64, 44.22], [-15.46, 2.01, 43.77], [-1.57, 4.76, 43.73], [-1.57, 0.39, 43.24], [-3.55, 2.24, 41.14], [-1.57, 0.6, 40.62], [-15.46, 3.35, 40.62], [-15.46, 4.47, 40.11], [-1.57, 0.83, 38.01], [-15.46, 4.7, 37.5], [-1.57, 1.95, 37.5], [-1.57, 3.07, 36.98], [-3.56, 4.93, 34.9], [-1.57, 3.3, 34.35], [-15.45, 0.55, 34.4], [-15.45, 1.68, 33.91], [-1.57, 3.41, 31.74], [-15.45, 1.82, 31.3], [-1.57, 4.6, 31.39], [-1.57, 0.27, 31.06], [-7.52, 5.05, 47.2], [-5.53, 3.52, 46.78], [-3.55, 0.71, 46.83], [-3.55, 1.89, 46.43], [-5.54, 3.64, 44.22], [-3.55, 2.01, 43.77], [-5.54, 4.76, 43.73], [-5.54, 0.39, 43.24], [-7.52, 2.24, 41.14], [-5.54, 0.6, 40.62], [-3.55, 3.35, 40.62], [-3.55, 4.47, 40.11], [-5.54, 0.83, 38.01], [-3.55, 4.7, 37.5], [-5.54, 1.95, 37.5], [-5.54, 3.07, 36.98], [-7.52, 4.94, 34.9], [-5.55, 3.3, 34.34], [-3.56, 0.55, 34.4], [-3.56, 1.68, 33.91], [-5.55, 3.41, 31.73], [-3.56, 1.81, 31.3], [-5.55, 4.59, 31.37], [-5.55, 0.26, 31.03]], "relaxed_positions_A": [[-11.11, 0.92, 6.56], [-12.7, 1.83, 8.12], [-11.11, 0.92, 9.67], [-12.7, 1.83, 12.72], [-11.11, 0.92, 14.28], [-12.7, 1.83, 15.83], [-11.11, 0.92, 18.92], [-12.7, 1.83, 20.48], [-11.11, 0.92, 22.04], [-12.68, 1.83, 25.12], [-11.11, 0.91, 26.69], [-12.71, 1.84, 28.22], [-12.7, 3.67, 6.56], [-14.29, 4.58, 8.12], [-12.7, 3.67, 9.67], [-14.29, 4.58, 12.72], [-12.7, 3.67, 14.28], [-14.29, 4.58, 15.83], [-12.7, 3.67, 18.92], [-14.29, 4.58, 20.48], [-12.7, 3.67, 22.04], [-14.27, 4.58, 25.09], [-12.7, 3.67, 26.66], [-14.3, 4.57, 28.21], [-7.94, 0.92, 6.56], [-9.53, 1.83, 8.12], [-7.94, 0.92, 9.67], [-9.52, 1.83, 12.72], [-7.94, 0.92, 14.28], [-9.52, 1.83, 15.83], [-7.94, 0.92, 18.92], [-9.52, 1.83, 20.48], [-7.94, 0.92, 22.04], [-9.52, 1.83, 25.13], [-7.94, 0.91, 26.69], [-9.52, 1.84, 28.24], [-9.53, 3.67, 6.56], [-11.11, 4.58, 8.12], [-9.53, 3.67, 9.67], [-11.11, 4.58, 12.72], [-9.52, 3.67, 14.28], [-11.11, 4.58, 15.83], [-9.52, 3.67, 18.92], [-11.11, 4.58, 20.48], [-9.52, 3.67, 22.04], [-11.1, 4.59, 25.13], [-9.52, 3.67, 26.68], [-11.12, 4.57, 28.25], [-4.76, 0.92, 6.56], [-6.35, 1.83, 8.12], [-4.76, 0.92, 9.67], [-6.35, 1.83, 12.72], [-4.76, 0.92, 14.28], [-6.35, 1.83, 15.83], [-4.76, 0.92, 18.92], [-6.35, 1.83, 20.48], [-4.76, 0.92, 22.04], [-6.36, 1.83, 25.12], [-4.76, 0.9, 26.66], [-6.33, 1.84, 28.22], [-6.35, 3.67, 6.56], [-7.94, 4.58, 8.12], [-6.35, 3.67, 9.67], [-7.94, 4.58, 12.72], [-6.35, 3.67, 14.28], [-7.94, 4.58, 15.83], [-6.35, 3.67, 18.92], [-7.94, 4.58, 20.48], [-6.35, 3.67, 22.04], [-7.94, 4.59, 25.12], [-6.34, 3.66, 26.66], [-7.92, 4.57, 28.25], [-1.59, 0.92, 6.56], [-3.18, 1.83, 8.12], [-1.59, 0.92, 9.67], [-3.17, 1.83, 12.72], [-1.59, 0.92, 14.28], [-3.17, 1.83, 15.83], [-1.59, 0.92, 18.92], [-3.17, 1.83, 20.48], [-1.59, 0.92, 22.04], [-3.18, 1.81, 25.09], [-1.58, 0.9, 26.64], [-3.16, 1.83, 28.19], [-3.18, 3.67, 6.56], [-4.76, 4.58, 8.12], [-3.18, 3.67, 9.67], [-4.76, 4.58, 12.72], [-3.17, 3.67, 14.28], [-4.76, 4.58, 15.83], [-3.17, 3.67, 18.92], [-4.76, 4.58, 20.48], [-3.17, 3.67, 22.04], [-4.77, 4.58, 25.09], [-3.17, 3.66, 26.63], [-4.74, 4.57, 28.21], [-14.29, 0.92, 6.56], [-0.0, 1.83, 8.12], [-14.29, 0.92, 9.67], [0.0, 1.83, 12.72], [-14.29, 0.92, 14.28], [0.0, 1.83, 15.83], [-14.29, 0.92, 18.92], [0.0, 1.83, 20.48], [-14.29, 0.92, 22.04], [-15.86, 1.81, 25.09], [-14.28, 0.9, 26.66], [-0.01, 1.83, 28.19], [-0.0, 3.67, 6.56], [-1.59, 4.58, 8.12], [-0.0, 3.67, 9.67], [-1.59, 4.58, 12.72], [0.0, 3.67, 14.28], [-1.59, 4.58, 15.83], [0.0, 3.67, 18.92], [-1.59, 4.58, 20.48], [0.0, 3.67, 22.04], [-1.58, 4.57, 25.07], [-15.87, 3.66, 26.63], [-1.58, 4.56, 28.19], [-11.49, 5.05, 47.2], [-9.5, 3.52, 46.78], [-7.52, 0.71, 46.82], [-7.52, 1.88, 46.42], [-9.51, 3.64, 44.22], [-7.52, 2.01, 43.77], [-9.51, 4.76, 43.73], [-9.51, 0.39, 43.24], [-11.49, 2.23, 41.14], [-9.51, 0.6, 40.62], [-7.52, 3.35, 40.62], [-7.52, 4.47, 40.11], [-9.51, 0.83, 38.01], [-7.52, 4.7, 37.5], [-9.51, 1.95, 37.5], [-9.51, 3.07, 36.98], [-11.49, 4.95, 34.89], [-9.51, 3.32, 34.37], [-7.53, 0.57, 34.39], [-7.53, 1.7, 33.9], [-9.51, 3.42, 31.73], [-7.53, 1.81, 31.32], [-9.51, 4.6, 31.36], [-9.51, 0.27, 31.0], [-15.46, 5.05, 47.2], [-13.47, 3.52, 46.78], [-11.49, 0.71, 46.82], [-11.49, 1.88, 46.42], [-13.47, 3.64, 44.22], [-11.49, 2.01, 43.77], [-13.48, 4.76, 43.73], [-13.47, 0.39, 43.24], [-15.46, 2.23, 41.14], [-13.47, 0.6, 40.62], [-11.49, 3.35, 40.62], [-11.49, 4.47, 40.11], [-13.47, 0.83, 38.01], [-11.49, 4.7, 37.5], [-13.47, 1.95, 37.5], [-13.47, 3.07, 36.98], [-15.45, 4.94, 34.89], [-13.46, 3.32, 34.38], [-11.48, 0.57, 34.39], [-11.48, 1.7, 33.89], [-13.47, 3.42, 31.73], [-11.48, 1.81, 31.32], [-13.46, 4.6, 31.39], [-13.46, 0.28, 31.05], [-3.55, 5.05, 47.2], [-1.57, 3.52, 46.78], [-15.46, 0.71, 46.82], [-15.45, 1.88, 46.42], [-1.57, 3.64, 44.22], [-15.46, 2.01, 43.77], [-1.57, 4.76, 43.73], [-1.57, 0.39, 43.24], [-3.55, 2.23, 41.14], [-1.57, 0.6, 40.62], [-15.46, 3.35, 40.62], [-15.46, 4.47, 40.11], [-1.57, 0.83, 38.01], [-15.46, 4.7, 37.5], [-1.57, 1.95, 37.5], [-1.57, 3.07, 36.98], [-3.56, 4.94, 34.89], [-1.57, 3.32, 34.39], [-15.45, 0.57, 34.42], [-15.45, 1.71, 33.95], [-1.57, 3.42, 31.74], [-15.45, 1.81, 31.39], [-1.57, 4.61, 31.41], [-1.57, 0.29, 31.09], [-7.52, 5.05, 47.2], [-5.53, 3.52, 46.78], [-3.55, 0.71, 46.82], [-3.55, 1.88, 46.42], [-5.54, 3.64, 44.22], [-3.55, 2.01, 43.77], [-5.54, 4.76, 43.73], [-5.54, 0.39, 43.24], [-7.52, 2.23, 41.14], [-5.54, 0.6, 40.62], [-3.55, 3.35, 40.62], [-3.55, 4.47, 40.11], [-5.54, 0.83, 38.01], [-3.55, 4.7, 37.5], [-5.54, 1.95, 37.5], [-5.54, 3.07, 36.98], [-7.53, 4.95, 34.89], [-5.55, 3.32, 34.38], [-3.56, 0.57, 34.42], [-3.56, 1.71, 33.95], [-5.54, 3.42, 31.73], [-3.56, 1.81, 31.39], [-5.55, 4.6, 31.39], [-5.55, 0.28, 31.05]], "largest_force_eV_per_A": 0.048}, "run_times": ["structure search with the learned potential PET-MAD and D3 (216 atoms): 553 s on 16 vCPUs (AMD EPYC).", "r²SCAN+rVV10 potentials and edges of a bulk crystal in our DFT code, 2 runs (4 to 6 atoms): 5 to 8 s each on 16 vCPUs (AMD EPYC, Intel Xeon).", "HSE06 band edges of a bulk crystal in our DFT code, 2 runs (4 to 6 atoms): 6 s each on 16 vCPUs (AMD EPYC).", "r²SCAN+rVV10 relaxation of a slab in our DFT code, 3 runs (96 to 216 atoms): 128 to 1,663 s each on 16 vCPUs (Intel Xeon).", "r²SCAN+rVV10 single point of a slab in our DFT code, 3 runs (96 to 216 atoms): 52 to 556 s each on 16 vCPUs (AMD EPYC, Intel Xeon)."]}